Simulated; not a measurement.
{"material": "R-3m B₁₃C₂(01-12) on Fm-3m HgF₂(110)", "family": "metals on semiconductors and insulators", "design": {"substrate": "HgF2", "film": "B13C2", "fit": 1}, "method": "One abrupt interface between two stoichiometric slabs in vacuum, at 0 K, with the film strained to the substrate. Indices are on the axes of each space group's standard setting. Each crystal was relaxed beforehand in r²SCAN+rVV10 in VASP. The learned potential PET-MAD ranked its faces and endings, and with D3 chose the arrangement, and but for magnetic metals and some other magnets set the film's thinning and inner displacements and each slab's far face, which DFT holds as they are. r²SCAN+rVV10 in our DFT code (PAW, 480 eV, dipole correction) relaxed up to 6 Å on each side of the interface, and the same atoms of each slab alone, for up to three pairs of endings. The values are those of the pair with the highest work of separation less the cost of its two cuts, which is the potential's less what the bare slabs gain in DFT. Band edges are those of the unstrained bulk crystals in HSE06, plus any spin–orbit shift from r²SCAN in VASP, lined up by the atoms' potentials in each slab's middle, and followed to the interface along any field there.", "check_against_measurements": {"summary": "The barriers were compared with published measurements on 249 pairs, whatever face was measured and with a pair's two barriers related by its measured gap, and were 0.45 eV off for electrons and 0.53 for holes (root mean square), with the largest misses on wide gaps. Their differences between two substrates under one metal beat predicting none, though for electrons only narrowly without the gaps of over 5 eV, but those between two metals on one substrate didn't: they were 0.44 eV off against 0.38, though 70% of those measured at 0.2 eV or more had the right sign. The works were compared with those of 62 pairs, mostly from liquid drops on ceramics or glass and then raised by 28% (the median by which the solid metals' calculated surface energies exceed their liquids' measured surface tensions), and were 0.76 J/m² too high on average, most of all on nitrides, SiC and diamond, and their differences were worse than predicting none (1.04 against 0.54 J/m²). The dipole is unchecked. Where two metals' barriers were calculated to differ by 0.65 eV or more, the measured difference was typically a third of that, so a ranking of metals is the calculation's, and may not hold in real contacts. The 25 electron barriers that were calculated at 0.6 eV or less, with 1.5 eV or more for holes, were 0.5 eV too low on average. About a fifth of the library was added after this comparison: most of its magnets, ordered alloys and semimetals, every crystal of over 24 atoms, and those with Pr, Nd or a noble gas. Eleven electron barriers with those metals, seven of them Cr's, were then 0.77 eV off, or 0.43 without Cr on BN, which was 2.2 eV too low. Three more were stopped unfinished.", "properties": {"electron barrier": {"bar": "missed, with an error in a change of substrate of 0.63 eV, against a bar of 0.40 and 1.31 for predicting no change", "least_change_taken_as_resolved": "0.65 eV"}, "hole barrier": {"bar": "missed, with an error in a change of substrate of 0.80 eV, against a bar of 0.40 and 1.71 for predicting no change", "least_change_taken_as_resolved": "0.8 eV"}}, "failed": {"a barrier's change between two metals on one substrate": "an error of 0.44 eV, against a bar of 0.40 and 0.38 for predicting no change", "work of separation": "an error in a change of 1.04 J/m², against a bar of 0.45 and 0.54 for predicting no change"}}, "known_limit": "Against measurements of liquid metals on crystals with a gap, this method's works of separation did worse than predicting no change. They are those of ideal, clean faces, and can be many times the measured ones, above all on diamond, SiC and nitrides. Our DFT code often warns that a k-mesh, which is shifted off Γ, lacks the crystal's symmetry. For 107 bulk crystals with that warning, the HSE06 gaps were within 0.1 eV of VASP's. Its effect on the slabs is untested.", "warnings": ["Nothing tests how far the two crystals would react in time, or whether this interface could be grown. Other faces, endings or oxygen contents can give very different values."], "caution": "Some of these results are doubtful; see the notes after them.", "substrate": {"formula": "HgF2", "space_group": "Fm-3m", "lattice_lengths_A": [5.54, 5.54, 5.54], "face": "(110)", "cells_in_the_ending": 1, "outer_planes_before_relaxing": "HgF₂, HgF₂ at 2.0 Å", "on_the_relaxed_bare_face": "each element's outermost atom lies at a depth of 0.0 Å for F and 0.1 Å for Hg", "hse06_gap_eV": 2.48, "r2scan_rvv10_gap_without_spin_orbit_coupling_eV": 1.44, "spin_orbit_coupling_included": true, "bare_ionisation_energy_eV": 8.33, "bare_electron_affinity_eV": 5.84}, "film": {"formula": "B13C2", "space_group": "R-3m", "lattice_lengths_A": [5.644, 5.644, 12.078], "face": "(01-12)", "cells_in_the_ending": 1, "outer_planes_before_relaxing": "B₃, C at 0.6 Å, B₂ at 1.0 Å, B₃ at 1.5 Å", "on_the_relaxed_bare_face": "each element's outermost atom lies at a depth of 0.0 Å for B and 0.6 Å for C", "note": "The lattice lengths are the unstrained crystal's, and the bare levels the strained film's.", "bare_work_function_eV": 5.22}, "fit": "3 cells of B₁₃C₂(01-12) on 4 of HgF₂(110), with [2-1-10] along [001], in 86.8 Å² and 279 atoms; the film is strained by +0.8% and −1.8% in the plane and +0.1% along its normal", "values": {"electron_barrier_eV": -0.24, "hole_barrier_eV": 2.72, "work_of_separation_J_per_m2": 4.51, "shortest_distance_across_A": 1.39, "interface_dipole_eV": -0.38}, "standard_errors": {"electron_barrier_eV": 0.24, "hole_barrier_eV": 0.24, "interface_dipole_eV": 0.24}, "definitions": {"electron_barrier_eV": "The substrate's conduction edge less the Fermi level.", "hole_barrier_eV": "The Fermi level less the substrate's valence edge.", "work_of_separation_J_per_m2": "The energy to part the interface into two relaxed slabs, with the film still strained.", "shortest_distance_across_A": "The shortest distance between an atom of the substrate and one of the film.", "interface_dipole_eV": "How far joining raises the film's levels against the substrate's, from where a common vacuum level puts them.", "standard_errors": "Rough allowances for tied endings, a field in a slab, charge in r²SCAN's bands or a semimetal's gap on the k-mesh. They aren't statistical, and leave out the method's own error."}, "search": ["the learned potential PET-MAD, with D3's dispersion, relaxed 30 placings of 3 pairs of endings, and has a work of separation of 4.85 J/m² for this one", "HgF₂ ends, before relaxing and in one cell of its face, in HgF₂, HgF₂ at 2.0 Å", "B₁₃C₂ ends, before relaxing and in one cell of its face, in B₃, C at 0.6 Å, B₂ at 1.0 Å, B₃ at 1.5 Å"], "other_endings": ["in the same DFT with B₁₃C₂ ending in B₃, B₃ at 1.2 Å, C at 1.6 Å, B₂ at 2.1 Å, which ranks 0.96 J/m² behind: electron barrier −0.13 eV, hole barrier 2.62 eV, dipole −0.60 eV and work of separation 3.81 J/m², with a bare work function of 5.10 eV for B₁₃C₂ and B–F nearest across (its joined cell's furthest atom, of Hg, moved 2.11 Å; less sure, for charge in r²SCAN's own bands, a negative barrier, a rearranged joined cell and the start of a reaction or of mixing)"], "bonding": "shortest distance across 1.39 Å (B–F, the film's atom first); contacts within 1.17 times their covalent radii and 0.7 Å of both atoms' shortest: B–F 8.1 per nm² at 1.39–1.41 Å, C–Hg 2.3 per nm² at 2.07–2.08 Å, B–Hg 2.3 per nm² at 2.13–2.16 Å", "structure": {"cell_A": [[0.0, 5.54, 0.0], [-15.669, 0.0, 0.0], [0.0, 0.0, 48.0]], "symbols": "Hg F F Hg F F Hg F F Hg F F Hg F F Hg F F Hg F F Hg F F Hg F F Hg F F Hg F F Hg F F Hg F F Hg F F Hg F F Hg F F Hg F F Hg F F Hg F F Hg F F Hg F F Hg F F Hg F F Hg F F Hg F F Hg F F Hg F F Hg F F Hg F F Hg F F Hg F F Hg F F Hg F F Hg F F Hg F F Hg F F Hg F F Hg F F Hg F F Hg F F Hg F F Hg F F Hg F F Hg F F Hg F F Hg F F Hg F F Hg F F B B B C B B B B B B B C B B B B B B C B B B B B B B C B B B B B B C B B B B B B B C B B B B B B C B B B B B B B C B B B B B B C B B B B B B B C B B B B B B C B B B B B B B C B B B B B B C B B B B B B B C B B B B B B C B B B B B B B C B B B B B B C B B B B B B B C B B B", "substrate_atoms": 144, "positions_from_the_learned_potential_A": [[-9.79, 2.77, 7.17], [-12.15, 4.1, 7.06], [-11.36, 1.44, 7.05], [-11.76, 5.53, 9.1], [-9.6, 1.33, 9.18], [-9.99, 4.19, 9.18], [-9.79, 2.77, 11.14], [-11.82, 4.15, 11.14], [-11.68, 1.4, 11.13], [-11.75, 0.0, 13.09], [-9.79, 1.38, 13.09], [-9.79, 4.16, 13.09], [-9.79, 2.77, 15.05], [-11.75, 4.16, 15.05], [-11.75, 1.38, 15.05], [-11.75, 5.54, 17.0], [-9.79, 1.38, 17.0], [-9.79, 4.16, 17.0], [-9.79, 2.77, 18.96], [-11.75, 4.16, 18.96], [-11.75, 1.38, 18.96], [-11.75, 0.0, 20.92], [-9.79, 1.38, 20.92], [-9.79, 4.16, 20.92], [-9.79, 2.77, 22.88], [-11.75, 4.16, 22.88], [-11.75, 1.38, 22.88], [-11.75, 0.01, 24.85], [-9.81, 1.52, 24.95], [-9.8, 4.3, 25.02], [-9.93, 2.85, 26.91], [-12.15, 4.16, 27.04], [-11.71, 1.36, 26.99], [-11.65, 5.51, 29.1], [-9.64, 1.76, 29.32], [-9.76, 4.61, 28.24], [-5.88, 2.77, 7.17], [-8.23, 4.1, 7.06], [-7.45, 1.44, 7.05], [-7.84, 5.53, 9.1], [-5.69, 1.33, 9.18], [-6.07, 4.19, 9.18], [-5.87, 2.77, 11.14], [-7.91, 4.15, 11.14], [-7.76, 1.4, 11.13], [-7.83, 0.0, 13.09], [-5.88, 1.38, 13.09], [-5.88, 4.16, 13.09], [-5.88, 2.77, 15.05], [-7.83, 4.16, 15.05], [-7.83, 1.38, 15.05], [-7.83, 5.54, 17.0], [-5.88, 1.38, 17.0], [-5.88, 4.16, 17.0], [-5.88, 2.77, 18.96], [-7.83, 4.16, 18.96], [-7.83, 1.38, 18.96], [-7.83, 0.0, 20.92], [-5.88, 1.38, 20.92], [-5.88, 4.16, 20.92], [-5.88, 2.77, 22.88], [-7.83, 4.16, 22.88], [-7.83, 1.38, 22.88], [-7.88, 0.04, 24.81], [-5.91, 1.24, 24.85], [-5.79, 4.09, 24.82], [-5.86, 2.68, 26.66], [-7.24, 4.53, 26.93], [-7.87, 1.73, 26.93], [-7.31, 0.03, 28.83], [-4.43, 1.71, 29.36], [-6.92, 3.14, 29.64], [-1.96, 2.77, 7.17], [-4.31, 4.1, 7.06], [-3.53, 1.44, 7.05], [-3.92, 5.53, 9.1], [-1.77, 1.33, 9.18], [-2.15, 4.19, 9.18], [-1.96, 2.77, 11.14], [-3.99, 4.15, 11.14], [-3.85, 1.4, 11.13], [-3.92, 0.0, 13.09], [-1.96, 1.38, 13.09], [-1.96, 4.16, 13.09], [-1.96, 2.77, 15.05], [-3.92, 4.16, 15.05], [-3.92, 1.38, 15.05], [-3.92, 5.54, 17.0], [-1.96, 1.38, 17.0], [-1.96, 4.16, 17.0], [-1.96, 2.77, 18.96], [-3.92, 4.16, 18.96], [-3.92, 1.38, 18.96], [-3.92, 0.0, 20.92], [-1.96, 1.38, 20.92], [-1.96, 4.16, 20.92], [-1.96, 2.77, 22.88], [-3.92, 4.16, 22.88], [-3.92, 1.38, 22.88], [-3.91, 5.51, 24.77], [-1.93, 1.24, 24.85], [-1.97, 4.09, 24.92], [-1.96, 2.65, 26.73], [-3.91, 4.28, 26.99], [-3.91, 1.56, 26.8], [-4.36, 4.52, 29.04], [-1.84, 0.23, 29.62], [-1.85, 3.17, 29.59], [-13.71, 2.77, 7.17], [-0.39, 4.1, 7.06], [-15.28, 1.44, 7.05], [-0.0, 5.53, 9.1], [-13.52, 1.33, 9.18], [-13.9, 4.19, 9.18], [-13.71, 2.77, 11.14], [-0.07, 4.15, 11.14], [-15.6, 1.4, 11.13], [0.0, 0.0, 13.09], [-13.71, 1.38, 13.09], [-13.71, 4.16, 13.09], [-13.71, 2.77, 15.05], [0.0, 4.16, 15.05], [-15.67, 1.38, 15.05], [0.0, 5.54, 17.0], [-13.71, 1.38, 17.0], [-13.71, 4.16, 17.0], [-13.71, 2.77, 18.96], [0.0, 4.16, 18.96], [0.0, 1.38, 18.96], [0.0, 0.0, 20.92], [-13.71, 1.38, 20.92], [-13.71, 4.16, 20.92], [-13.71, 2.77, 22.88], [0.0, 4.16, 22.88], [0.0, 1.38, 22.88], [-15.66, 5.52, 24.79], [-13.66, 1.32, 24.86], [-13.81, 4.15, 24.9], [-13.7, 2.67, 26.78], [-0.25, 4.31, 27.08], [-15.61, 1.59, 26.83], [-15.27, 4.48, 29.07], [-14.77, 1.67, 29.29], [-12.15, 3.09, 29.64], [-1.35, 1.69, 40.95], [-2.74, 0.88, 40.71], [-2.74, 2.5, 40.71], [-0.54, 4.46, 40.3], [-1.26, 0.23, 40.08], [-1.27, 3.14, 40.08], [-3.84, 1.69, 39.63], [-4.49, 4.46, 39.71], [-5.52, 1.69, 39.58], [-2.82, 3.14, 39.1], [-2.82, 0.24, 39.1], [-3.51, 4.46, 38.65], [-1.28, 2.58, 38.34], [-1.28, 0.8, 38.34], [-2.85, 1.69, 38.12], [-4.31, 4.46, 37.28], [-0.64, 3.56, 37.07], [-0.64, 5.36, 37.07], [-3.61, 1.69, 36.71], [-4.35, 3.02, 36.27], [-4.35, 0.35, 36.27], [-1.63, 4.46, 35.86], [-2.49, 1.68, 35.8], [-3.37, 4.46, 35.74], [-0.65, 0.35, 35.34], [-0.65, 3.03, 35.34], [-1.38, 1.69, 34.88], [-4.35, 5.37, 34.55], [-4.36, 3.57, 34.55], [-0.68, 4.46, 34.31], [-2.14, 1.7, 33.47], [-3.7, 0.81, 33.3], [-3.7, 2.6, 33.29], [-1.44, 4.47, 32.89], [-2.19, 0.27, 32.46], [-2.19, 3.13, 32.46], [-4.7, 1.71, 32.09], [-0.37, 4.44, 31.93], [-1.21, 1.7, 31.95], [-3.75, 3.14, 31.6], [-3.74, 0.29, 31.61], [-4.44, 4.49, 31.12], [-2.28, 2.57, 30.79], [-2.28, 0.85, 30.79], [-3.81, 1.72, 30.61], [-6.58, 1.69, 40.95], [-7.97, 0.88, 40.71], [-7.97, 2.5, 40.71], [-5.77, 4.46, 40.3], [-6.49, 0.23, 40.08], [-6.49, 3.14, 40.08], [-9.06, 1.69, 39.63], [-9.72, 4.46, 39.71], [-10.74, 1.69, 39.58], [-8.04, 3.14, 39.1], [-8.04, 0.24, 39.1], [-8.74, 4.46, 38.65], [-6.51, 2.58, 38.34], [-6.51, 0.8, 38.34], [-8.08, 1.69, 38.12], [-9.54, 4.46, 37.28], [-5.86, 3.56, 37.07], [-5.86, 5.36, 37.07], [-8.83, 1.69, 36.71], [-9.57, 3.02, 36.27], [-9.57, 0.35, 36.27], [-6.85, 4.46, 35.86], [-7.71, 1.68, 35.8], [-8.59, 4.46, 35.74], [-5.87, 0.35, 35.34], [-5.87, 3.03, 35.34], [-6.61, 1.69, 34.88], [-9.59, 5.36, 34.55], [-9.58, 3.57, 34.55], [-5.89, 4.46, 34.31], [-7.36, 1.69, 33.48], [-8.95, 0.8, 33.29], [-8.93, 2.59, 33.28], [-6.67, 4.46, 32.89], [-7.41, 0.27, 32.45], [-7.4, 3.12, 32.46], [-9.92, 1.7, 32.07], [-5.69, 4.54, 31.85], [-6.43, 1.68, 31.96], [-8.96, 3.14, 31.57], [-8.96, 0.29, 31.57], [-9.64, 4.48, 31.39], [-7.46, 2.54, 30.77], [-7.49, 0.83, 30.79], [-9.02, 1.72, 30.56], [-11.8, 1.69, 40.95], [-13.19, 0.88, 40.71], [-13.19, 2.5, 40.71], [-10.99, 4.46, 40.3], [-11.71, 0.23, 40.08], [-11.71, 3.14, 40.08], [-14.28, 1.69, 39.63], [-14.94, 4.46, 39.71], [-0.3, 1.69, 39.58], [-13.26, 3.14, 39.1], [-13.26, 0.24, 39.1], [-13.96, 4.46, 38.65], [-11.73, 2.58, 38.34], [-11.73, 0.8, 38.34], [-13.3, 1.69, 38.12], [-14.76, 4.46, 37.28], [-11.08, 3.56, 37.07], [-11.08, 5.36, 37.07], [-14.05, 1.69, 36.71], [-14.79, 3.02, 36.27], [-14.8, 0.35, 36.27], [-12.08, 4.46, 35.86], [-12.94, 1.68, 35.8], [-13.81, 4.46, 35.74], [-11.09, 0.35, 35.34], [-11.09, 3.03, 35.34], [-11.83, 1.69, 34.89], [-14.81, 5.36, 34.55], [-14.81, 3.56, 34.54], [-11.14, 4.45, 34.32], [-12.61, 1.68, 33.5], [-14.18, 0.79, 33.28], [-14.17, 2.57, 33.26], [-11.96, 4.44, 32.95], [-12.65, 0.24, 32.49], [-12.65, 3.1, 32.48], [-15.14, 1.67, 32.03], [-10.96, 4.5, 31.93], [-11.65, 1.67, 32.0], [-14.16, 3.08, 31.55], [-14.16, 0.24, 31.56], [-14.86, 4.43, 31.1], [-12.66, 2.5, 30.79], [-12.66, 0.78, 30.83], [-14.17, 1.65, 30.55]], "relaxed_positions_A": [[-9.79, 2.77, 7.17], [-12.15, 4.1, 7.06], [-11.36, 1.44, 7.05], [-11.76, 5.53, 9.1], [-9.6, 1.33, 9.18], [-9.99, 4.19, 9.18], [-9.79, 2.77, 11.14], [-11.82, 4.15, 11.14], [-11.68, 1.4, 11.13], [-11.75, 0.0, 13.09], [-9.79, 1.38, 13.09], [-9.79, 4.16, 13.09], [-9.79, 2.77, 15.05], [-11.75, 4.16, 15.05], [-11.75, 1.38, 15.05], [-11.75, 5.54, 17.0], [-9.79, 1.38, 17.0], [-9.79, 4.16, 17.0], [-9.79, 2.77, 18.96], [-11.75, 4.16, 18.96], [-11.75, 1.38, 18.96], [-11.75, 0.0, 20.92], [-9.79, 1.38, 20.92], [-9.79, 4.16, 20.92], [-9.79, 2.77, 22.88], [-11.75, 4.16, 22.88], [-11.75, 1.38, 22.88], [-11.77, -0.0, 24.86], [-9.86, 1.54, 24.91], [-9.8, 4.32, 24.97], [-9.88, 2.85, 26.86], [-12.12, 4.14, 26.97], [-11.68, 1.35, 26.94], [-11.7, 5.51, 29.01], [-9.67, 1.78, 29.28], [-9.75, 4.6, 28.16], [-5.88, 2.77, 7.17], [-8.23, 4.1, 7.06], [-7.45, 1.44, 7.05], [-7.84, 5.53, 9.1], [-5.69, 1.33, 9.18], [-6.07, 4.19, 9.18], [-5.87, 2.77, 11.14], [-7.91, 4.15, 11.14], [-7.76, 1.4, 11.13], [-7.83, 0.0, 13.09], [-5.88, 1.38, 13.09], [-5.88, 4.16, 13.09], [-5.88, 2.77, 15.05], [-7.83, 4.16, 15.05], [-7.83, 1.38, 15.05], [-7.83, 5.54, 17.0], [-5.88, 1.38, 17.0], [-5.88, 4.16, 17.0], [-5.88, 2.77, 18.96], [-7.83, 4.16, 18.96], [-7.83, 1.38, 18.96], [-7.83, 0.0, 20.92], [-5.88, 1.38, 20.92], [-5.88, 4.16, 20.92], [-5.88, 2.77, 22.88], [-7.83, 4.16, 22.88], [-7.83, 1.38, 22.88], [-7.87, 0.03, 24.84], [-5.91, 1.24, 24.82], [-5.77, 4.05, 24.81], [-5.84, 2.64, 26.69], [-7.24, 4.42, 26.94], [-7.87, 1.64, 26.83], [-7.32, 0.04, 28.79], [-4.38, 1.7, 29.29], [-6.95, 3.17, 29.62], [-1.96, 2.77, 7.17], [-4.31, 4.1, 7.06], [-3.53, 1.44, 7.05], [-3.92, 5.53, 9.1], [-1.77, 1.33, 9.18], [-2.15, 4.19, 9.18], [-1.96, 2.77, 11.14], [-3.99, 4.15, 11.14], [-3.85, 1.4, 11.13], [-3.92, 0.0, 13.09], [-1.96, 1.38, 13.09], [-1.96, 4.16, 13.09], [-1.96, 2.77, 15.05], [-3.92, 4.16, 15.05], [-3.92, 1.38, 15.05], [-3.92, 5.54, 17.0], [-1.96, 1.38, 17.0], [-1.96, 4.16, 17.0], [-1.96, 2.77, 18.96], [-3.92, 4.16, 18.96], [-3.92, 1.38, 18.96], [-3.92, 0.0, 20.92], [-1.96, 1.38, 20.92], [-1.96, 4.16, 20.92], [-1.96, 2.77, 22.88], [-3.92, 4.16, 22.88], [-3.92, 1.38, 22.88], [-3.9, 5.5, 24.78], [-1.94, 1.26, 24.82], [-1.96, 4.06, 24.87], [-1.98, 2.63, 26.71], [-3.82, 4.26, 26.92], [-3.92, 1.49, 26.73], [-4.35, 4.48, 28.95], [-1.83, 0.19, 29.59], [-1.82, 3.15, 29.56], [-13.71, 2.77, 7.17], [-0.39, 4.1, 7.06], [-15.28, 1.44, 7.05], [-0.0, 5.53, 9.1], [-13.52, 1.33, 9.18], [-13.9, 4.19, 9.18], [-13.71, 2.77, 11.14], [-0.07, 4.15, 11.14], [-15.6, 1.4, 11.13], [0.0, 0.0, 13.09], [-13.71, 1.38, 13.09], [-13.71, 4.16, 13.09], [-13.71, 2.77, 15.05], [0.0, 4.16, 15.05], [-15.67, 1.38, 15.05], [0.0, 5.54, 17.0], [-13.71, 1.38, 17.0], [-13.71, 4.16, 17.0], [-13.71, 2.77, 18.96], [0.0, 4.16, 18.96], [0.0, 1.38, 18.96], [0.0, 0.0, 20.92], [-13.71, 1.38, 20.92], [-13.71, 4.16, 20.92], [-13.71, 2.77, 22.88], [0.0, 4.16, 22.88], [0.0, 1.38, 22.88], [-15.66, 5.52, 24.8], [-13.66, 1.32, 24.85], [-13.8, 4.11, 24.87], [-13.69, 2.65, 26.77], [-0.25, 4.28, 26.99], [-15.6, 1.59, 26.76], [-15.27, 4.47, 28.99], [-14.75, 1.66, 29.24], [-12.16, 3.07, 29.56], [-1.38, 1.69, 40.94], [-2.77, 0.88, 40.7], [-2.77, 2.5, 40.69], [-0.57, 4.45, 40.29], [-1.29, 0.23, 40.07], [-1.29, 3.14, 40.07], [-3.86, 1.69, 39.62], [-4.52, 4.45, 39.7], [-5.54, 1.69, 39.56], [-2.84, 3.13, 39.09], [-2.84, 0.24, 39.09], [-3.54, 4.46, 38.64], [-1.31, 2.57, 38.33], [-1.31, 0.8, 38.33], [-2.88, 1.69, 38.11], [-4.34, 4.46, 37.27], [-0.66, 3.55, 37.06], [-0.66, 5.36, 37.06], [-3.63, 1.68, 36.7], [-4.37, 3.02, 36.26], [-4.38, 0.35, 36.26], [-1.65, 4.45, 35.85], [-2.52, 1.67, 35.79], [-3.39, 4.46, 35.73], [-0.67, 0.35, 35.33], [-0.67, 3.03, 35.33], [-1.4, 1.69, 34.87], [-4.38, 5.36, 34.52], [-4.38, 3.56, 34.52], [-0.71, 4.46, 34.3], [-2.17, 1.69, 33.46], [-3.73, 0.78, 33.26], [-3.72, 2.6, 33.25], [-1.43, 4.46, 32.85], [-2.2, 0.26, 32.44], [-2.2, 3.12, 32.43], [-4.73, 1.7, 32.04], [-0.36, 4.44, 31.88], [-1.22, 1.68, 31.93], [-3.74, 3.12, 31.55], [-3.75, 0.27, 31.56], [-4.42, 4.47, 31.02], [-2.26, 2.55, 30.75], [-2.27, 0.82, 30.76], [-3.8, 1.69, 30.56], [-6.6, 1.69, 40.94], [-7.99, 0.88, 40.7], [-7.99, 2.5, 40.69], [-5.79, 4.45, 40.29], [-6.51, 0.23, 40.07], [-6.51, 3.14, 40.07], [-9.08, 1.69, 39.62], [-9.74, 4.45, 39.7], [-10.77, 1.69, 39.56], [-8.06, 3.13, 39.09], [-8.06, 0.24, 39.09], [-8.76, 4.46, 38.64], [-6.53, 2.57, 38.33], [-6.53, 0.8, 38.33], [-8.1, 1.69, 38.11], [-9.56, 4.46, 37.27], [-5.89, 3.55, 37.06], [-5.89, 5.36, 37.06], [-8.85, 1.68, 36.7], [-9.6, 3.02, 36.26], [-9.6, 0.35, 36.26], [-6.88, 4.45, 35.85], [-7.74, 1.67, 35.79], [-8.61, 4.46, 35.73], [-5.89, 0.35, 35.33], [-5.9, 3.03, 35.33], [-6.63, 1.69, 34.86], [-9.61, 5.36, 34.52], [-9.6, 3.56, 34.53], [-5.93, 4.46, 34.3], [-7.39, 1.69, 33.45], [-8.97, 0.78, 33.26], [-8.96, 2.61, 33.26], [-6.66, 4.46, 32.84], [-7.42, 0.27, 32.41], [-7.42, 3.13, 32.42], [-9.96, 1.7, 32.05], [-5.61, 4.48, 31.85], [-6.45, 1.69, 31.92], [-8.99, 3.15, 31.55], [-8.99, 0.28, 31.54], [-9.71, 4.48, 31.33], [-7.49, 2.56, 30.75], [-7.52, 0.85, 30.75], [-9.08, 1.73, 30.54], [-11.83, 1.69, 40.94], [-13.22, 0.88, 40.7], [-13.21, 2.5, 40.69], [-11.02, 4.45, 40.29], [-11.74, 0.23, 40.07], [-11.74, 3.14, 40.07], [-14.31, 1.69, 39.62], [-14.96, 4.45, 39.7], [-0.32, 1.69, 39.56], [-13.29, 3.13, 39.09], [-13.29, 0.24, 39.09], [-13.98, 4.46, 38.64], [-11.75, 2.57, 38.33], [-11.75, 0.8, 38.33], [-13.33, 1.69, 38.11], [-14.79, 4.46, 37.27], [-11.11, 3.55, 37.06], [-11.11, 5.36, 37.06], [-14.08, 1.68, 36.7], [-14.82, 3.02, 36.26], [-14.82, 0.35, 36.26], [-12.1, 4.45, 35.85], [-12.96, 1.67, 35.79], [-13.84, 4.46, 35.73], [-11.12, 0.35, 35.33], [-11.12, 3.03, 35.33], [-11.85, 1.69, 34.87], [-14.83, 5.36, 34.52], [-14.82, 3.55, 34.51], [-11.16, 4.45, 34.33], [-12.62, 1.69, 33.47], [-14.18, 0.78, 33.25], [-14.17, 2.59, 33.23], [-11.93, 4.46, 32.94], [-12.65, 0.25, 32.46], [-12.63, 3.11, 32.42], [-15.15, 1.67, 32.0], [-11.11, 4.55, 31.75], [-11.66, 1.68, 31.97], [-14.15, 3.09, 31.5], [-14.16, 0.23, 31.53], [-14.85, 4.43, 31.02], [-12.65, 2.5, 30.74], [-12.64, 0.77, 30.78], [-14.19, 1.64, 30.51]], "largest_force_eV_per_A": 0.2}, "notes_on_the_results": {"warnings": ["The Fermi level has reached r²SCAN's own conduction band, whose carriers hold it back, so the barriers are less sure. The edges are read just behind the relaxed atoms.", "A negative barrier's size isn't reliable, since the edges were corrected after the charge had settled, and the k-mesh misses the band's extremum. It means that there is little or no barrier, and that the other is about the gap.", "The joined cell has rearranged, moving an atom of F in HgF₂ by 2.1 Å, and another search could end elsewhere.", "The crystals have begun to react or mix, and the values include that. These atoms have lost at least half of their shortest bonds to their own crystal, and are bonded to the other: 1 F of HgF₂ (from Hg to B)."]}, "run_times": ["structure search with the learned potential PET-MAD and D3 (279 atoms): 1,240 s on 16 vCPUs (AMD EPYC).", "r²SCAN+rVV10 potentials and edges of a bulk crystal in our DFT code (3 atoms): 5 s on 16 vCPUs (AMD EPYC).", "HSE06 band edges of a bulk crystal in our DFT code (3 atoms): 7 s on 16 vCPUs (AMD EPYC).", "r²SCAN+rVV10 relaxation of a slab in our DFT code, 6 runs (135 to 279 atoms): 124 to 3,699 s each on 16 vCPUs (AMD EPYC).", "r²SCAN+rVV10 single point of a slab in our DFT code, 5 runs (135 to 279 atoms): 47 to 762 s each on 16 vCPUs (AMD EPYC)."]}